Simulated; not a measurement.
{"series": "Adsorption of CH4 on the Cl-ended (100) faces of Si and Ge", "what_changes": "the share of Ge", "about": "These values are gathered from the members' own records, and the series may have further members that aren't given here. A pair of members is compared in the methods that have both. The methods disagree on it if two put it in opposite orders, each by more than any stated margin, and it's otherwise too close to tell if one is within that margin. Signs are counted likewise. A percentage is null where the mean size is within the margin. Agreement between methods doesn't show that they're right.", "quantities": [{"quantity": "adsorption energy, in eV", "methods_and_checks": ["Plane-wave PAW DFT, with one adsorbate in a periodic slab's cell. A learned potential proposed the poses, r²SCAN+rVV10 relaxed the best, and the other functionals took its lowest structure, which they relaxed again on metals and left as it was elsewhere, so another form may be lower in them. Each value is for the lowest structure found in which the adsorbate stays whole, counted from the clean slab and the free adsorbate, and is negative for binding. A member that reacted in every start, or in effect in its lowest structure, is missing. Reactions weren't searched for and no barrier was calculated, so a member with no remark on a lower product may be only metastable too. Members can also differ in their cell, as each one's coverage shows, and unlike surfaces in their slab's thickness and in how fully they're ended."], "members": [{"member": "Si(100)-(2×1), with one Cl on each dimer atom", "note": "0.8 per nm²; no bond to the surface; its class is unchecked against measurements", "r²SCAN+rVV10": -0.11, "rev-vdW-DF2": -0.1, "RPBE-D3": -0.11, "HSE06-D3": -0.12, "ωB97M-V": -0.12}, {"member": "Si₀.₅Ge₀.₅(100)-(2×1), with one Cl on each dimer atom", "note": "0.8 per nm²; no bond to the surface; its class is unchecked against measurements", "r²SCAN+rVV10": -0.11, "rev-vdW-DF2": -0.1, "RPBE-D3": -0.11, "HSE06-D3": -0.12, "ωB97M-V": -0.12}, {"member": "Ge(100)-(2×1), with one Cl on each dimer atom", "note": "0.8 per nm²; no bond to the surface; its class is unchecked against measurements", "r²SCAN+rVV10": -0.11, "rev-vdW-DF2": -0.09, "RPBE-D3": -0.11, "HSE06-D3": -0.12, "ωB97M-V": -0.12}], "agreement": {"margin": 0.05, "all methods": {"on_each_member's_sign": {"agree": 3, "disagree": 0}, "on_each_pair's_order": {"agree": 0, "disagree": 0, "too_close_to_tell": 3}}, "rev-vdW-DF2 against r²SCAN+rVV10": {"on_each_member's_sign": {"agree": 3, "disagree": 0}, "on_each_pair's_order": {"agree": 0, "disagree": 0, "too_close_to_tell": 3}, "mean_difference": 0.0133, "mean_absolute_difference_as_percent_of_the_mean_size": 12.1, "mean_absolute_difference_in_changes_between_members_as_percent_of_their_mean_size": null}, "RPBE-D3 against r²SCAN+rVV10": {"on_each_member's_sign": {"agree": 3, "disagree": 0}, "on_each_pair's_order": {"agree": 0, "disagree": 0, "too_close_to_tell": 3}, "mean_difference": 0.0, "mean_absolute_difference_as_percent_of_the_mean_size": 0.0, "mean_absolute_difference_in_changes_between_members_as_percent_of_their_mean_size": null}, "HSE06-D3 against r²SCAN+rVV10": {"on_each_member's_sign": {"agree": 3, "disagree": 0}, "on_each_pair's_order": {"agree": 0, "disagree": 0, "too_close_to_tell": 3}, "mean_difference": -0.01, "mean_absolute_difference_as_percent_of_the_mean_size": 9.1, "mean_absolute_difference_in_changes_between_members_as_percent_of_their_mean_size": null}, "ωB97M-V against r²SCAN+rVV10": {"on_each_member's_sign": {"agree": 3, "disagree": 0}, "on_each_pair's_order": {"agree": 0, "disagree": 0, "too_close_to_tell": 3}, "mean_difference": -0.01, "mean_absolute_difference_as_percent_of_the_mean_size": 9.1, "mean_absolute_difference_in_changes_between_members_as_percent_of_their_mean_size": null}}}]}